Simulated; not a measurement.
{"title": "Cl dissolved in V₂AlC, between its sites and at its vacancies", "series": ["Cl in conducting carbides, at vacancies", "Cl in conducting carbides, between the sites", "Light impurities in V₂AlC, at Al vacancies", "Light impurities in V₂AlC, at C vacancies", "Light impurities in V₂AlC, at V vacancies", "Light impurities in V₂AlC, between the sites"], "method": "Plane-wave PAW DFT in VASP 6.6.1, in a neutral periodic cell of the ideal crystal, of fixed size, with no spin–orbit coupling. The supercells have no spin, though PBEsol tested the guest's main structures for a moment. The learned potentials PET-OMat-S 1.0 and PET-MAD-S 1.6 proposed structures and shaped the optimiser's steps, and give none of the values. r²SCAN relaxed them with quicker settings: a coarse 2×2×2 k-mesh, a smearing of 0.2 eV, a cutoff of 400 eV, and softer PAW datasets, some with fewer semicore shells. Those also gave the guest's force constants, by central differences with the host held still. Its final energies are single points at 500 eV, with the recommended or harder datasets, on a 5×5×5 mesh in the coarse mesh's density (Harris's energy), extrapolated from a smearing of 0.1 eV to none. For those each structure was given any symmetry that it had within 0.1 Å, and stretched to those datasets' lattice, which was relaxed at 800 eV. r²SCAN+rVV10, PBEsol and RPBE gave single points at those structures on the coarse mesh, stretched to each one's own lattice (for r²SCAN+rVV10 only to first order, by the pressure), and take r²SCAN's correction for the mesh and its force constants. Each relaxed its own gases and elements.", "search": "Each potential relaxed the guest from starts all over the crystal and within 2.8 Å of each vacancy, and shook the lowest forms. Forms with a neighbour of another element in the vacancy, and the guest at that neighbour's site, were also sought. r²SCAN screened the unlike low ones by single points, and relaxed the likeliest. A lower form can be missed, and the guest meets no other defect or guest. Twenty random cases were searched again, harder and from another seed but with the same potentials. They gave no lower interstitial, and one trap that was 0.04 eV lower. ", "definitions": "A solution energy is that of putting one guest atom in the crystal, in the lowest form found, and is positive where that costs energy. It's static unless it has the zero-point energies, of the guest and the gas alone. At a vacancy the guest may take the empty site or lie beside it, and the removed atom joins its own pure element (face-centred cubic Al; diamond; body-centred cubic V), so those energies are lower in a crystal that is poor in that element, and the sites are not for one equilibrium. A binding energy is that gained when an interstitial guest meets a vacancy that is already there. A solubility is the guests per host atom in equilibrium with 1 bar of each named gas, for an ideal gas and guests that don't meet. Above about −2 it only says how far the guest's activity must fall for the solution to be dilute, and any compound that the guest forms with the host would cap it. Values at a temperature count the guest's own harmonic vibrations and its equivalent places, but not the host's vibrations, expansion, melting or changes of phase, which can be worth a decade or two. A relaxation volume is the defect's swelling of the crystal at a fixed shape: the rise in the cell's pressure times its volume, over the bulk modulus for an even scaling of the perfect crystal. A free crystal's can differ much where the crystal is anisotropic or its atoms shift under pressure, and a small one even in sign. The strain energy is roughly what the even swelling would release, and hasn't been taken off.", "known_errors": "We found no sound measurement for this sort of guest and host, so these values are unchecked. In tests, a still finer mesh moved solution and binding energies by up to 0.07 eV (6%) in eight cases, harder datasets at 600 eV by up to 0.04 eV (1%) in six, and a self-consistent density moved five solution energies by up to 0.03 eV (1%). Seventeen metals' vacancies were within 3% of a second program's. The fine mesh's own correction can be 0.6 eV (20 to 60%), so the other methods, which borrow it, aren't wholly independent. The cell's size wasn't tested. Relaxation volumes come from the coarse mesh, and were up to 12% off for five interstitials, and probably about 20% for copper's vacancy, though one doubtful test gave 50%.", "host": {"name": "V₂AlC", "structure": "layered MAX phase", "space_group": "P6_3/mmc (194)", "r²SCAN lattice constants, Å": [2.886, 2.886, 13.117], "r²SCAN bulk modulus, under a uniform stretch with no relaxation, GPa": 218, "supercell": "128 sites, about 12 Å or more from their images", "formation energy, eV per atom": {"r²SCAN": -0.61, "r²SCAN+rVV10": -0.61, "PBEsol": -0.58, "RPBE": -0.55}, "r²SCAN mean Bader charges, e": {"V": 1.0, "Al": -0.28, "C": -1.73}}, "forms": {"as an interstitial": {"solution energy, eV": {"from Cl₂ gas": {"static": {"r²SCAN": 3.23, "r²SCAN+rVV10": 3.08, "PBEsol": 2.98, "RPBE": 3.43}, "with zero-point energies": {"r²SCAN": 3.27, "r²SCAN+rVV10": 3.12, "PBEsol": 3.03, "RPBE": 3.47}}, "from HCl, leaving H₂": {"static": {"r²SCAN": 4.2, "r²SCAN+rVV10": 4.05, "PBEsol": 3.92, "RPBE": 4.34}, "with zero-point energies": {"r²SCAN": 4.22, "r²SCAN+rVV10": 4.06, "PBEsol": 3.93, "RPBE": 4.35}}}, "agreement": "r²SCAN, r²SCAN+rVV10, PBEsol and RPBE put the static solution energy from Cl₂ gas from 2.98 to 3.43 eV, a spread of 14% of r²SCAN's value.", "log₁₀ of the solubility in this form": {"under Cl₂": {"100 °C": {"r²SCAN": -49.6, "r²SCAN+rVV10": -47.6, "PBEsol": -46.2, "RPBE": -52.3}, "400 °C": {"r²SCAN": -29.9, "r²SCAN+rVV10": -28.8, "PBEsol": -28.1, "RPBE": -31.4}, "800 °C": {"r²SCAN": -20.8, "r²SCAN+rVV10": -20.1, "PBEsol": -19.6, "RPBE": -21.7}}, "under HCl and H₂": {"100 °C": {"r²SCAN": -62.9, "r²SCAN+rVV10": -60.8, "PBEsol": -59.0, "RPBE": -64.7}, "400 °C": {"r²SCAN": -37.5, "r²SCAN+rVV10": -36.3, "PBEsol": -35.4, "RPBE": -38.5}, "800 °C": {"r²SCAN": -25.6, "r²SCAN+rVV10": -24.9, "PBEsol": -24.3, "RPBE": -26.3}}}, "r²SCAN's lowest form": {"form": "The guest lies 1.67 Å from the nearest site, which is one of Al.", "guest's nearest atoms' distances, Å": {"Al": [2.22, 2.22, 2.22], "V": [2.24, 2.24]}, "guest's Bader charge, e": -1.37, "guest's Bader volume, Å³": 17.6, "quanta of the guest's vibrations, meV": [37, 37, 50], "relaxation volume, Å³": 15.6, "strain energy of the fixed cell, eV": 0.11, "atoms around the guest (x y z from it, Å)": "Al 1.93 -1.11 0.00; Al -1.93 -1.11 0.00; Al 0.00 2.22 0.00; V 0.00 0.00 -2.24; V 0.00 0.00 2.24; Al 2.89 1.67 0.00; Al -2.89 1.67 0.00; Al 0.00 -3.33 0.00"}}, "at the Al vacancy": {"lone vacancy's formation energy, eV": {"r²SCAN": 3.03, "r²SCAN+rVV10": 3.13, "PBEsol": 2.99, "RPBE": 2.72}, "solution energy, with the making of the vacancy, eV": {"from Cl₂ gas": {"static": {"r²SCAN": 2.5, "r²SCAN+rVV10": 2.36, "PBEsol": 2.01, "RPBE": 2.49}, "with zero-point energies": {"r²SCAN": 2.54, "r²SCAN+rVV10": 2.4, "PBEsol": 2.04, "RPBE": 2.53}}, "from HCl, leaving H₂": {"static": {"r²SCAN": 3.48, "r²SCAN+rVV10": 3.33, "PBEsol": 2.95, "RPBE": 3.4}, "with zero-point energies": {"r²SCAN": 3.48, "r²SCAN+rVV10": 3.33, "PBEsol": 2.95, "RPBE": 3.41}}}, "binding energy, eV": {"static": {"r²SCAN": 3.75, "r²SCAN+rVV10": 3.84, "PBEsol": 3.96, "RPBE": 3.65}, "with zero-point energies": {"r²SCAN": 3.77, "r²SCAN+rVV10": 3.85, "PBEsol": 3.97, "RPBE": 3.67}}, "agreement": "r²SCAN, r²SCAN+rVV10, PBEsol and RPBE put the static binding energy from 3.65 to 3.96 eV, a spread of 8% of r²SCAN's value.", "log₁₀ of the vacancies per host atom that would trap half of the guests": {"100 °C": {"r²SCAN": -51.9, "r²SCAN+rVV10": -53.1, "PBEsol": -54.7, "RPBE": -50.5}, "400 °C": {"r²SCAN": -29.3, "r²SCAN+rVV10": -29.9, "PBEsol": -30.8, "RPBE": -28.5}, "800 °C": {"r²SCAN": -18.8, "r²SCAN+rVV10": -19.2, "PBEsol": -19.7, "RPBE": -18.3}}, "in r²SCAN": {"form": "The guest is on a site of Al, 0.56 Å from its centre.", "guest's nearest atoms' distances, Å": {"V": [2.3, 2.3, 2.3]}, "guest's Bader charge, e": -0.91, "guest's Bader volume, Å³": 17.6, "quanta of the guest's vibrations, meV": [32, 32, 38], "relaxation volume, Å³": 6.1, "strain energy of the fixed cell, eV": 0.02, "atoms around the guest (x y z from it, Å)": "V 1.44 0.83 -1.59; V -1.44 0.83 -1.59; V 0.00 -1.66 -1.59; Al 2.96 0.01 0.57; Al -2.96 0.01 0.57; Al 1.49 2.56 0.57; Al -1.49 2.56 0.57; Al -1.47 -2.57 0.57; Al 1.47 -2.57 0.57; C -1.45 -0.84 -2.72; C 1.45 -0.84 -2.72; C 0.00 1.68 -2.72; V 1.46 0.84 2.75; V -1.46 0.84 2.75; V 0.00 -1.69 2.75"}}, "at the C vacancy": {"lone vacancy's formation energy, eV": {"r²SCAN": 2.68, "r²SCAN+rVV10": 2.71, "PBEsol": 2.65, "RPBE": 2.4}, "solution energy, with the making of the vacancy, eV": {"from Cl₂ gas": {"static": {"r²SCAN": 3.8, "r²SCAN+rVV10": 3.63, "PBEsol": 3.33, "RPBE": 4.05}, "with zero-point energies": {"r²SCAN": 3.86, "r²SCAN+rVV10": 3.69, "PBEsol": 3.39, "RPBE": 4.11}}, "from HCl, leaving H₂": {"static": {"r²SCAN": 4.78, "r²SCAN+rVV10": 4.59, "PBEsol": 4.27, "RPBE": 4.96}, "with zero-point energies": {"r²SCAN": 4.81, "r²SCAN+rVV10": 4.62, "PBEsol": 4.3, "RPBE": 4.99}}}, "binding energy, eV": {"static": {"r²SCAN": 2.11, "r²SCAN+rVV10": 2.16, "PBEsol": 2.29, "RPBE": 1.78}, "with zero-point energies": {"r²SCAN": 2.09, "r²SCAN+rVV10": 2.15, "PBEsol": 2.28, "RPBE": 1.76}}, "agreement": "r²SCAN, r²SCAN+rVV10, PBEsol and RPBE put the static binding energy from 1.78 to 2.29 eV, a spread of 24% of r²SCAN's value.", "log₁₀ of the vacancies per host atom that would trap half of the guests": {"100 °C": {"r²SCAN": -28.8, "r²SCAN+rVV10": -29.5, "PBEsol": -31.2, "RPBE": -24.2}, "400 °C": {"r²SCAN": -16.1, "r²SCAN+rVV10": -16.5, "PBEsol": -17.5, "RPBE": -13.6}, "800 °C": {"r²SCAN": -10.2, "r²SCAN+rVV10": -10.5, "PBEsol": -11.1, "RPBE": -8.6}}, "in r²SCAN": {"form": "The guest is on a site of C, 0.0 Å from its centre.", "guest's nearest atoms' distances, Å": {"V": [2.17, 2.17, 2.17, 2.17, 2.17, 2.17]}, "guest's Bader charge, e": -1.12, "guest's Bader volume, Å³": 13.6, "quanta of the guest's vibrations, meV": [48, 53, 53], "relaxation volume, Å³": 8.7, "strain energy of the fixed cell, eV": 0.03, "atoms around the guest (x y z from it, Å)": "V 0.00 1.81 1.21; V 1.56 -0.90 1.21; V -1.56 -0.90 1.21; V 1.56 0.90 -1.21; V -1.56 0.90 -1.21; V 0.00 -1.81 -1.21; C 2.91 0.00 0.00; C -2.91 0.00 0.00; C 1.46 2.52 0.00; C -1.46 2.52 0.00; C -1.46 -2.52 0.00; C 1.46 -2.52 0.00"}}, "at the V vacancy": {"lone vacancy's formation energy, eV": {"r²SCAN": 3.77, "r²SCAN+rVV10": 3.87, "PBEsol": 3.97, "RPBE": 3.54}, "solution energy, with the making of the vacancy, eV": {"from Cl₂ gas": {"static": {"r²SCAN": 3.46, "r²SCAN+rVV10": 3.33, "PBEsol": 3.04, "RPBE": 3.49}, "with zero-point energies": {"r²SCAN": 3.49, "r²SCAN+rVV10": 3.37, "PBEsol": 3.07, "RPBE": 3.52}}, "from HCl, leaving H₂": {"static": {"r²SCAN": 4.43, "r²SCAN+rVV10": 4.3, "PBEsol": 3.98, "RPBE": 4.4}, "with zero-point energies": {"r²SCAN": 4.44, "r²SCAN+rVV10": 4.3, "PBEsol": 3.98, "RPBE": 4.4}}}, "binding energy, eV": {"static": {"r²SCAN": 3.54, "r²SCAN+rVV10": 3.62, "PBEsol": 3.92, "RPBE": 3.49}, "with zero-point energies": {"r²SCAN": 3.55, "r²SCAN+rVV10": 3.63, "PBEsol": 3.92, "RPBE": 3.5}}, "agreement": "r²SCAN, r²SCAN+rVV10, PBEsol and RPBE put the static binding energy from 3.49 to 3.92 eV, a spread of 12% of r²SCAN's value.", "log₁₀ of the vacancies per host atom that would trap half of the guests": {"100 °C": {"r²SCAN": -49.2, "r²SCAN+rVV10": -50.2, "PBEsol": -54.2, "RPBE": -48.4}, "400 °C": {"r²SCAN": -27.8, "r²SCAN+rVV10": -28.4, "PBEsol": -30.6, "RPBE": -27.4}, "800 °C": {"r²SCAN": -17.9, "r²SCAN+rVV10": -18.3, "PBEsol": -19.7, "RPBE": -17.7}}, "in r²SCAN": {"form": "The guest is on a site of Al, 0.56 Å from its centre. An atom of Al (3.2 Å from the guest) stands on a site of V.", "guest's nearest atoms' distances, Å": {"V": [2.29, 2.31, 2.31]}, "guest's Bader charge, e": -0.92, "guest's Bader volume, Å³": 17.8, "quanta of the guest's vibrations, meV": [32, 33, 39], "relaxation volume, Å³": 7.3, "strain energy of the fixed cell, eV": 0.02, "atoms around the guest (x y z from it, Å)": "V 1.41 0.81 1.60; V -1.46 0.82 1.59; V -0.03 -1.68 1.59; Al -1.53 2.54 -0.57; Al 1.44 -2.59 -0.57; Al -2.98 -0.01 -0.57; Al -1.50 -2.58 -0.57; Al 2.99 -0.05 -0.53; Al 1.45 2.61 -0.53; Al 1.44 0.83 -2.69; C 1.42 -0.86 2.73; C -0.03 1.66 2.73; C -1.48 -0.86 2.72; V -1.51 0.84 -2.76; V -0.03 -1.72 -2.76"}}}, "run_times": ["a perfect crystal, relaxed in r²SCAN in VASP, 5 runs (1 to 8 atoms): 50 to 618 s each on 32 vCPUs (AMD EPYC, Intel Xeon).", "a perfect crystal, relaxed in PBEsol in VASP, 4 runs (1 to 8 atoms): 27 to 374 s each on 32 vCPUs (AMD EPYC).", "a perfect crystal, relaxed in RPBE in VASP, 4 runs (1 to 8 atoms): 27 to 439 s each on 32 vCPUs (AMD EPYC, Intel Xeon).", "a perfect crystal, relaxed in r²SCAN+rVV10 in VASP, 4 runs (1 to 8 atoms): 52 to 919 s each on 32 vCPUs (AMD EPYC).", "a reference gas, relaxed in r²SCAN in VASP, with its vibrations, 3 runs (2 atoms): 197 to 272 s each on 16 vCPUs (AMD EPYC).", "a reference gas, relaxed in PBEsol in VASP, with its vibrations, 3 runs (2 atoms): 118 to 195 s each on 16 vCPUs (AMD EPYC).", "a reference gas, relaxed in RPBE in VASP, with its vibrations, 3 runs (2 atoms): 90 to 118 s each on 16 vCPUs (AMD EPYC).", "a reference gas, relaxed in r²SCAN+rVV10 in VASP, with its vibrations, 3 runs (2 atoms): 550 to 918 s each on 16 vCPUs (AMD EPYC).", "single points in r²SCAN and r²SCAN+rVV10 in VASP, with Bader charges by critic2, and r²SCAN's levels on the fine mesh, 10 runs (127 to 129 atoms): 2,729 to 7,680 s each on 32 vCPUs (AMD EPYC, Intel Xeon).", "a PBEsol single point in VASP, on the coarse mesh, 10 runs (127 to 129 atoms): 709 to 1,299 s each on 16 vCPUs (AMD EPYC, Intel Xeon).", "a RPBE single point in VASP, on the coarse mesh, 10 runs (127 to 129 atoms): 1,178 to 1,825 s each on 16 vCPUs (AMD EPYC, Intel Xeon).", "a search for forms and paths with the learned potential PET-OMat-S 1.0, which only proposes structures (129 atoms): 1,039 s on 8 vCPUs (AMD EPYC).", "a search for forms and paths with the learned potential PET-MAD-S 1.6, which only proposes structures (129 atoms): 1,249 s on 8 vCPUs (AMD EPYC).", "the choice of the next runs, with any further paths from the learned potential PET-OMat-S 1.0, 4 runs: 2 to 4 s each on 4 vCPUs (AMD EPYC, Intel Xeon).", "a r²SCAN single point in VASP, to screen a proposed structure, 43 runs (127 to 129 atoms): 797 to 3,157 s each on 16 vCPUs (AMD EPYC, Intel Xeon).", "a r²SCAN relaxation in VASP, with the guest's force constants, 7 runs (128 to 129 atoms): 2,350 to 4,127 s each on 32 vCPUs (AMD EPYC, Intel Xeon).", "a r²SCAN search for a saddle in VASP, with the guest's force constants and a descent to its ends, 2 runs (129 atoms): 7,695 to 8,191 s each on 32 vCPUs (Intel Xeon).", "PBEsol single points in VASP, with and without spin, 5 runs (128 to 129 atoms): 1,988 to 3,283 s each on 16 vCPUs (AMD EPYC).", "a search for single sites' forms with the learned potential PET-MAD-S 1.6, which only proposes structures, 3 runs (127 atoms): 239 to 484 s each on 4 vCPUs (AMD EPYC).", "a search for single sites' forms with the learned potential PET-OMat-S 1.0, which only proposes structures, 6 runs (127 atoms): 14 to 316 s each on 4 vCPUs (AMD EPYC, Intel Xeon).", "a r²SCAN relaxation in VASP, 3 runs (127 atoms): 2,004 to 2,276 s each on 32 vCPUs (AMD EPYC).", "a search for the guest's forms at a vacancy with the learned potential PET-OMat-S 1.0, which only proposes structures, 6 runs (128 atoms): 169 to 289 s each on 8 vCPUs (AMD EPYC).", "a search for the guest's forms at a vacancy with the learned potential PET-MAD-S 1.6, which only proposes structures, 3 runs (128 atoms): 198 to 357 s each on 8 vCPUs (AMD EPYC)."]}